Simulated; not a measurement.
{"material": "amorphous Ge₄₀Si₁₇Se₂₈.₈S₁₄.₂", "family": "chalcogenide glasses", "design": {"Ge": 40, "As": 0, "Sb": 0, "Si": 17, "Ga": 0, "chalcogens": {"Se": 67, "S": 33}}, "nominal_atomic_percent": {"Ge": 40, "Si": 17, "Se": 28.81, "S": 14.19}, "method": "One small cell of this glass, which a learned potential quenched from the melt. r²SCAN-D3 in the DFT code relaxed the atoms without spin, in a cell whose volume the potential had set, and HSE06 was run on the result. A gap lies between a cell's highest filled and lowest empty levels at Γ. The gap without tail states leaves about four orbitals per hundred atoms out of each band. The formation energy is from the elements' crystals, with no correction. The quench is many orders of magnitude faster than any real melt's, and the glass has no hydrogen or pores, so a deposited film may be denser or lighter. This composition may crystallise or unmix when it is really melted. In tests r²SCAN-D3 lowered the potential's resting cells by 20 to 75 meV/atom, so the potential's structures are approximate.", "check_against_measurements": "None of these values has been checked against measurements.", "atoms_in_the_cell": {"Ge": 32, "S": 11, "Se": 23, "Si": 14}, "shows_crystalline_order": false, "formation_energy_ev_per_atom": -0.141, "r2scan_gap_ev": 0.812, "r2scan_gap_without_tail_states_ev": 1.462, "hse06_gap_ev": 1.15, "hse06_gap_without_tail_states_ev": 1.858, "relaxation": {"converged": true, "steps": 11, "energy_change_ev": -2.061, "largest_force_left_ev_per_angstrom": 0.028}, "structure_from_the_learned_potential": {"cubic_cell_side_angstrom": 12.885, "positions_angstrom": {"Ge": [[10.785, 1.876, 5.4], [1.151, 7.498, 7.83], [10.994, 8.656, 5.525], [5.165, 10.346, 6.105], [7.244, 0.607, 7.028], [5.581, 10.792, 1.842], [5.712, 11.847, 8.108], [1.105, 10.943, 7.132], [2.825, 10.201, 5.444], [2.649, 6.717, 11.935], [4.16, 0.637, 9.371], [5.428, 2.225, 10.93], [5.513, 3.678, 8.887], [9.422, 12.258, 7.338], [10.734, 4.958, 3.181], [6.9, 0.419, 4.606], [10.26, 12.308, 4.94], [12.786, 3.605, 2.631], [11.715, 8.499, 7.934], [1.057, 6.701, 3.939], [8.09, 1.712, 2.887], [9.189, 3.427, 4.275], [6.629, 10.937, 4.195], [3.889, 3.631, 12.296], [2.348, 10.57, 2.914], [8.635, 9.578, 5.145], [2.859, 7.582, 9.602], [11.141, 2.818, 7.631], [11.699, 6.335, 4.917], [4.713, 6.106, 8.586], [0.036, 1.193, 8.812], [2.337, 7.81, 5.689]], "S": [[11.437, 12.109, 8.946], [9.714, 9.794, 10.982], [6.476, 6.285, 11.405], [0.253, 9.649, 10.756], [8.833, 4.333, 0.213], [12.0, 5.72, 12.559], [3.569, 9.744, 9.76], [3.878, 12.426, 1.5], [7.476, 7.585, 4.97], [5.833, 5.98, 1.675], [10.186, 1.448, 1.889]], "Se": [[2.033, 12.833, 10.5], [12.084, 12.491, 12.456], [4.69, 1.413, 4.535], [6.396, 2.171, 1.243], [9.35, 10.858, 1.522], [0.988, 5.097, 7.688], [2.07, 4.52, 11.024], [6.612, 7.552, 8.472], [1.198, 0.405, 6.816], [7.691, 4.382, 5.924], [10.443, 6.491, 8.463], [6.282, 10.067, 12.421], [8.475, 0.183, 11.767], [4.312, 6.366, 6.008], [12.168, 10.698, 4.904], [4.041, 8.99, 2.296], [9.038, 7.604, 1.006], [3.69, 2.482, 7.876], [9.266, 2.85, 9.127], [0.142, 2.4, 4.649], [8.441, 10.078, 7.565], [0.852, 2.029, 0.99], [0.367, 8.21, 2.112]], "Si": [[7.535, 6.011, 0.362], [2.851, 3.035, 1.496], [10.037, 12.778, 0.51], [4.473, 1.472, 2.284], [1.699, 10.728, 9.554], [10.296, 5.712, 0.998], [11.675, 5.158, 7.076], [7.505, 2.908, 7.667], [4.803, 5.821, 12.672], [5.944, 8.032, 6.361], [8.377, 10.862, 12.32], [1.804, 5.019, 2.343], [0.884, 6.454, 0.699], [11.467, 11.022, 10.813]]}}, "structure_relaxed_by_dft": {"cubic_cell_side_angstrom": 12.885, "positions_angstrom": {"Ge": [[10.918, 1.749, 5.422], [0.924, 7.498, 7.805], [10.943, 8.628, 5.703], [5.117, 10.388, 5.967], [7.499, 0.792, 6.976], [5.529, 10.579, 1.98], [5.927, 11.922, 7.807], [1.397, 11.2, 7.16], [2.796, 10.429, 5.227], [2.48, 6.411, 11.768], [4.598, 0.55, 9.571], [5.908, 2.334, 10.975], [5.493, 3.622, 8.797], [9.499, 12.224, 7.261], [10.773, 4.899, 3.093], [7.031, 0.467, 4.559], [10.46, 12.121, 4.996], [12.805, 3.574, 2.741], [11.414, 8.492, 8.208], [1.101, 6.756, 3.955], [8.089, 1.924, 2.905], [9.347, 3.387, 4.346], [6.705, 10.995, 4.173], [3.931, 3.379, 12.139], [2.178, 10.841, 2.676], [8.598, 9.685, 5.208], [2.724, 7.439, 9.502], [11.152, 2.8, 7.635], [11.685, 6.326, 4.85], [4.587, 6.021, 8.411], [12.748, 1.353, 9.152], [2.221, 8.047, 5.735]], "S": [[11.159, 12.281, 8.983], [9.734, 9.682, 11.102], [6.312, 6.337, 11.388], [0.267, 9.826, 10.735], [8.73, 4.426, 0.044], [11.882, 5.819, 12.504], [3.617, 9.524, 9.669], [4.04, 12.371, 1.593], [7.447, 7.717, 4.866], [5.657, 5.903, 1.615], [10.098, 1.604, 1.802]], "Se": [[2.529, 12.641, 10.601], [11.996, 12.487, 12.458], [4.822, 1.466, 4.6], [6.397, 2.209, 1.267], [9.381, 10.975, 1.684], [0.963, 5.115, 7.56], [2.087, 4.22, 10.842], [6.593, 7.378, 8.349], [1.022, 0.585, 7.07], [7.988, 4.561, 5.904], [10.45, 6.314, 8.585], [6.364, 9.846, 12.7], [8.363, 0.024, 11.772], [4.209, 6.544, 5.92], [12.385, 10.564, 5.212], [3.765, 9.03, 2.08], [8.861, 7.571, 1.144], [3.91, 2.065, 7.829], [9.269, 2.964, 9.138], [0.244, 2.355, 4.716], [8.135, 10.272, 7.734], [0.769, 2.086, 1.001], [0.326, 8.171, 2.092]], "Si": [[7.371, 6.06, 0.337], [2.858, 2.957, 1.405], [9.953, 12.85, 0.515], [4.512, 1.482, 2.372], [1.859, 10.728, 9.569], [10.198, 5.715, 0.957], [11.621, 5.136, 7.017], [7.577, 3.101, 7.612], [4.666, 5.618, 12.591], [5.93, 8.102, 6.298], [8.438, 10.747, 12.498], [1.777, 4.983, 2.349], [0.81, 6.407, 0.674], [11.357, 11.07, 10.779]]}}, "run_times": ["a learned potential's quench at 0.5 K/ps in LAMMPS, 4 melts to a run, 4 runs (398 to 402 atoms): 7,090 to 9,307 s each on 4 vCPUs (AMD EPYC).", "a learned potential's quench of 6 small cells in LAMMPS (80 atoms): 375 s on 4 vCPUs (AMD EPYC).", "r²SCAN-D3 relaxation, 6 runs (79 to 81 atoms): 85 to 212 s each on 16 vCPUs (AMD EPYC, Intel Xeon).", "r²SCAN-D3 single point, 6 runs (79 to 81 atoms): 8 to 17 s each on 16 vCPUs (AMD EPYC, Intel Xeon).", "HSE06 single point, 6 runs (79 to 81 atoms): 27 to 54 s each on 16 vCPUs (AMD EPYC, Intel Xeon)."]}